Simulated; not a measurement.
{"series": "Adsorption of compounds of Cr on hydroxylated α-Al₂O₃(0001), with 15.3 bridging OH per nm²", "what_changes": "the ligands", "about": "These values are gathered from the members' own records, and the series may have further members that aren't given here. A pair of members is compared in the methods that have both. The methods disagree on it if two put it in opposite orders, each by more than any stated margin, and it's otherwise too close to tell if one is within that margin. Signs are counted likewise. A percentage is null where the mean size is within the margin. Agreement between methods doesn't show that they're right.", "quantities": [{"quantity": "adsorption energy, in eV", "methods_and_checks": ["Plane-wave PAW DFT, with one adsorbate in a periodic slab's cell. A learned potential proposed the poses, r²SCAN+rVV10 relaxed the best, and the other functionals took its lowest structure, which they relaxed again on metals and left as it was elsewhere, so another form may be lower in them. Each value is for the lowest structure found in which the adsorbate stays whole, counted from the clean slab and the free adsorbate, and is negative for binding. A member that reacted in every start, or in effect in its lowest structure, is missing. Reactions weren't searched for and no barrier was calculated, so a member with no remark on a lower product may be only metastable too. Members can also differ in their cell, as each one's coverage shows, and unlike surfaces in their slab's thickness and in how fully they're ended."], "members": [{"member": "CrO2Cl2", "note": "0.7 per nm²; hydrogen-bonded; its class is unchecked against measurements; its own record has a doubt", "r²SCAN+rVV10": -0.54, "rev-vdW-DF2": -0.47, "RPBE-D3": -0.62, "HSE06-D3": -0.57}, {"member": "Cr(CO)6", "note": "0.7 per nm²; hydrogen-bonded; its class is unchecked against measurements", "r²SCAN+rVV10": -0.45, "rev-vdW-DF2": -0.37, "RPBE-D3": -0.49, "HSE06-D3": -0.54, "ωB97M-V": -0.47}, {"member": "CrCp2", "note": "0.7 per nm²; no bond to the surface; its class is unchecked against measurements", "r²SCAN+rVV10": -0.79, "rev-vdW-DF2": -0.67, "RPBE-D3": -0.82, "HSE06-D3": -0.87, "ωB97M-V": -0.85}, {"member": "Cr(acac)3", "note": "0.7 per nm²; hydrogen-bonded; its class is unchecked against measurements", "r²SCAN+rVV10": -0.99, "rev-vdW-DF2": -0.82, "RPBE-D3": -0.96, "HSE06-D3": -1.12, "ωB97M-V": -1.13}], "agreement": {"margin": 0.05, "all methods": {"on_each_member's_sign": {"agree": 4, "disagree": 0}, "on_each_pair's_order": {"agree": 5, "disagree": 0, "too_close_to_tell": 1}}, "rev-vdW-DF2 against r²SCAN+rVV10": {"on_each_member's_sign": {"agree": 4, "disagree": 0}, "on_each_pair's_order": {"agree": 6, "disagree": 0}, "mean_difference": 0.11, "mean_absolute_difference_as_percent_of_the_mean_size": 15.9, "mean_absolute_difference_in_changes_between_members_as_percent_of_their_mean_size": 18.2}, "RPBE-D3 against r²SCAN+rVV10": {"on_each_member's_sign": {"agree": 4, "disagree": 0}, "on_each_pair's_order": {"agree": 6, "disagree": 0}, "mean_difference": -0.03, "mean_absolute_difference_as_percent_of_the_mean_size": 6.5, "mean_absolute_difference_in_changes_between_members_as_percent_of_their_mean_size": 18.2}, "HSE06-D3 against r²SCAN+rVV10": {"on_each_member's_sign": {"agree": 4, "disagree": 0}, "on_each_pair's_order": {"agree": 5, "disagree": 0, "too_close_to_tell": 1}, "mean_difference": -0.0825, "mean_absolute_difference_as_percent_of_the_mean_size": 11.9, "mean_absolute_difference_in_changes_between_members_as_percent_of_their_mean_size": 16.6}, "ωB97M-V against r²SCAN+rVV10": {"on_each_member's_sign": {"agree": 3, "disagree": 0}, "on_each_pair's_order": {"agree": 3, "disagree": 0}, "mean_difference": -0.0733, "mean_absolute_difference_as_percent_of_the_mean_size": 9.9, "mean_absolute_difference_in_changes_between_members_as_percent_of_their_mean_size": 22.2}}}]}